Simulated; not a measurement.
{"title": "B dissolved in HfN, between its sites and at its vacancies", "series": ["B in conducting nitrides, at vacancies", "B in conducting nitrides, between the sites", "Light impurities in HfN, at Hf vacancies", "Light impurities in HfN, at N vacancies", "Light impurities in HfN, between the sites"], "method": "Plane-wave PAW DFT in VASP 6.6.1, in a neutral periodic cell of the ideal crystal, of fixed size, with no spin–orbit coupling. The supercells have no spin, though PBEsol tested the guest's main structures for a moment. The learned potentials PET-OMat-S 1.0 and PET-MAD-S 1.6 proposed structures and shaped the optimiser's steps, and give none of the values. r²SCAN relaxed them with quicker settings: a coarse 2×2×2 k-mesh, a smearing of 0.2 eV, a cutoff of 400 eV, and softer PAW datasets, some with fewer semicore shells. Those also gave the guest's force constants, by central differences with the host held still. Its final energies are single points at 500 eV, with the recommended or harder datasets, on a 6×6×6 mesh in the coarse mesh's density (Harris's energy), extrapolated from a smearing of 0.1 eV to none. For those each structure was given any symmetry that it had within 0.1 Å, and stretched to those datasets' lattice, which was relaxed at 800 eV. r²SCAN+rVV10, PBEsol and RPBE gave single points at those structures on the coarse mesh, stretched to each one's own lattice (for r²SCAN+rVV10 only to first order, by the pressure), and take r²SCAN's correction for the mesh and its force constants. Each relaxed its own gases and elements.", "search": "Each potential relaxed the guest from starts all over the crystal and within 2.8 Å of each vacancy, and shook the lowest forms. Forms with a neighbour of another element in the vacancy, and the guest at that neighbour's site, were also sought. r²SCAN screened the unlike low ones by single points, and relaxed the likeliest. A lower form can be missed, and the guest meets no other defect or guest. Twenty random cases were searched again, harder and from another seed but with the same potentials. They gave no lower interstitial, and one trap that was 0.04 eV lower. ", "definitions": "A solution energy is that of putting one guest atom in the crystal, in the lowest form found, and is positive where that costs energy. It's static unless it has the zero-point energies, of the guest and the gas alone. At a vacancy the guest may take the empty site or lie beside it, and the removed atom joins its own pure element (hexagonal close-packed Hf; N₂ gas), so those energies are lower in a crystal that is poor in that element, and the sites are not for one equilibrium. A binding energy is that gained when an interstitial guest meets a vacancy that is already there. A solubility is the guests per host atom in equilibrium with 1 bar of each named gas, for an ideal gas and guests that don't meet. Above about −2 it only says how far the guest's activity must fall for the solution to be dilute, and any compound that the guest forms with the host would cap it. Values at a temperature count the guest's own harmonic vibrations and its equivalent places, but not the host's vibrations, expansion, melting or changes of phase, which can be worth a decade or two. A relaxation volume is the defect's swelling of the crystal at a fixed shape: the rise in the cell's pressure times its volume, over the bulk modulus for an even scaling of the perfect crystal. A free crystal's can differ much where the crystal is anisotropic or its atoms shift under pressure, and a small one even in sign. The strain energy is roughly what the even swelling would release, and hasn't been taken off.", "known_errors": "We found no sound measurement for this sort of guest and host, so these values are unchecked. In tests, a still finer mesh moved solution and binding energies by up to 0.07 eV (6%) in eight cases, harder datasets at 600 eV by up to 0.04 eV (1%) in six, and a self-consistent density moved five solution energies by up to 0.03 eV (1%). Seventeen metals' vacancies were within 3% of a second program's. The fine mesh's own correction can be 0.6 eV (20 to 60%), so the other methods, which borrow it, aren't wholly independent. The cell's size wasn't tested. Relaxation volumes come from the coarse mesh, and were up to 12% off for five interstitials, and probably about 20% for copper's vacancy, though one doubtful test gave 50%.", "host": {"name": "HfN", "structure": "rock salt", "space_group": "Fm-3m (225)", "r²SCAN lattice constants, Å": [4.522, 4.522, 4.522], "r²SCAN bulk modulus, under a uniform stretch with no relaxation, GPa": 291, "supercell": "128 sites, about 13 Å or more from their images", "formation energy, eV per atom": {"r²SCAN": -1.92, "r²SCAN+rVV10": -2.01, "PBEsol": -1.9, "RPBE": -1.49}, "r²SCAN mean Bader charges, e": {"Hf": 1.97, "N": -1.97}}, "forms": {"as an interstitial": {"solution energy, eV": {"from α-rhombohedral B": {"static": {"r²SCAN": 3.43, "r²SCAN+rVV10": 3.53, "PBEsol": 3.81, "RPBE": 3.25}}, "from B₂H₆, leaving H₂": {"static": {"r²SCAN": 3.56, "r²SCAN+rVV10": 3.56, "PBEsol": 3.87, "RPBE": 3.38}, "with zero-point energies": {"r²SCAN": 3.25, "r²SCAN+rVV10": 3.25, "PBEsol": 3.57, "RPBE": 3.09}}}, "agreement": "r²SCAN, r²SCAN+rVV10, PBEsol and RPBE put the static solution energy from α-rhombohedral B from 3.25 to 3.81 eV, a spread of 16% of r²SCAN's value.", "log₁₀ of the solubility in this form": {"under B₂H₆ and H₂": {"100 °C": {"r²SCAN": -40.0, "r²SCAN+rVV10": -40.1, "PBEsol": -44.3, "RPBE": -37.8}, "400 °C": {"r²SCAN": -19.7, "r²SCAN+rVV10": -19.7, "PBEsol": -22.1, "RPBE": -18.5}, "800 °C": {"r²SCAN": -10.2, "r²SCAN+rVV10": -10.2, "PBEsol": -11.7, "RPBE": -9.4}}}, "r²SCAN's lowest form": {"form": "The guest is on a site of N, 0.06 Å from its centre. An atom of N (1.5 Å from the guest) lies off the sites, or shares one.", "guest's nearest atoms' distances, Å": {"N": [1.49]}, "guest's Bader charge, e": -0.9, "guest's Bader volume, Å³": 10.5, "quanta of the guest's vibrations, meV": [78, 78, 110], "relaxation volume, Å³": 13.7, "strain energy of the fixed cell, eV": 0.12, "atoms around the guest (x y z from it, Å)": "N 0.86 -0.86 -0.86; Hf -2.30 0.04 0.04; Hf -0.04 0.04 2.30; Hf -0.04 2.30 0.04; Hf -0.11 -2.34 0.11; Hf -0.11 0.11 -2.34; Hf 2.34 0.11 0.11; N 2.26 0.03 2.32; N -2.32 0.03 -2.26; N 2.26 2.32 0.03; N -0.03 2.32 -2.26; N -2.32 -2.26 0.03; N -0.03 -2.26 2.32; N -0.02 2.30 2.30; N -2.30 2.30 0.02; N -2.30 0.02 2.30; N -0.17 -2.37 -2.37; N 2.37 -2.37 0.17; N 2.37 0.17 -2.37"}}, "at the Hf vacancy": {"lone vacancy's formation energy, eV": {"r²SCAN": 1.42, "r²SCAN+rVV10": 1.7, "PBEsol": 2.29, "RPBE": 1.2}, "solution energy, with the making of the vacancy, eV": {"from α-rhombohedral B": {"static": {"r²SCAN": 4.68, "r²SCAN+rVV10": 4.84, "PBEsol": 4.76, "RPBE": 4.17}}, "from B₂H₆, leaving H₂": {"static": {"r²SCAN": 4.81, "r²SCAN+rVV10": 4.88, "PBEsol": 4.81, "RPBE": 4.31}, "with zero-point energies": {"r²SCAN": 4.5, "r²SCAN+rVV10": 4.57, "PBEsol": 4.51, "RPBE": 4.01}}}, "binding energy, eV": {"static": {"r²SCAN": 0.17, "r²SCAN+rVV10": 0.38, "PBEsol": 1.35, "RPBE": 0.28}, "with zero-point energies": {"r²SCAN": 0.17, "r²SCAN+rVV10": 0.38, "PBEsol": 1.35, "RPBE": 0.28}}, "agreement": "r²SCAN, r²SCAN+rVV10, PBEsol and RPBE put the static binding energy from 0.17 to 1.35 eV, a spread of 694% of r²SCAN's value.", "log₁₀ of the vacancies per host atom that would trap half of the guests": {"100 °C": {"r²SCAN": -2.5, "r²SCAN+rVV10": -5.5, "PBEsol": -18.5, "RPBE": -4.1}, "400 °C": {"r²SCAN": -1.5, "r²SCAN+rVV10": -3.2, "PBEsol": -10.4, "RPBE": -2.4}, "800 °C": {"r²SCAN": -1.1, "r²SCAN+rVV10": -2.1, "PBEsol": -6.6, "RPBE": -1.6}}, "in r²SCAN": {"form": "The guest lies 0.97 Å from the nearest site, which is one of Hf. Site with no atom of its own within 0.7 Å: Hf (1.0 Å from the guest).", "guest's nearest atoms' distances, Å": {"N": [1.52, 1.52, 1.52]}, "guest's Bader charge, e": 2.03, "guest's Bader volume, Å³": 2.8, "quanta of the guest's vibrations, meV": [70, 97, 97], "relaxation volume, Å³": -3.0, "strain energy of the fixed cell, eV": 0.01, "atoms around the guest (x y z from it, Å)": "N 1.33 -0.53 -0.53; N -0.53 1.33 -0.53; N -0.53 -0.53 1.33; Hf -0.55 1.74 1.74; Hf 1.74 -0.55 1.74; Hf 1.74 1.74 -0.55; N 1.71 1.71 1.71; N -0.57 -0.57 -2.92; N -0.57 -2.92 -0.57; N -2.92 -0.57 -0.57; Hf 1.65 -2.80 -0.56; Hf -2.80 1.65 -0.56; Hf 1.65 -0.56 -2.80; Hf -0.56 1.65 -2.80; Hf -2.80 -0.56 1.65; Hf -0.56 -2.80 1.65"}}, "at the N vacancy": {"lone vacancy's formation energy, eV": {"r²SCAN": 3.41, "r²SCAN+rVV10": 3.6, "PBEsol": 3.45, "RPBE": 2.6}, "solution energy, with the making of the vacancy, eV": {"from α-rhombohedral B": {"static": {"r²SCAN": 1.82, "r²SCAN+rVV10": 2.0, "PBEsol": 2.24, "RPBE": 1.25}}, "from B₂H₆, leaving H₂": {"static": {"r²SCAN": 1.94, "r²SCAN+rVV10": 2.03, "PBEsol": 2.29, "RPBE": 1.39}, "with zero-point energies": {"r²SCAN": 1.63, "r²SCAN+rVV10": 1.72, "PBEsol": 1.99, "RPBE": 1.09}}}, "binding energy, eV": {"static": {"r²SCAN": 5.03, "r²SCAN+rVV10": 5.14, "PBEsol": 5.03, "RPBE": 4.6}, "with zero-point energies": {"r²SCAN": 5.03, "r²SCAN+rVV10": 5.14, "PBEsol": 5.03, "RPBE": 4.6}}, "agreement": "r²SCAN, r²SCAN+rVV10, PBEsol and RPBE put the static binding energy from 4.60 to 5.14 eV, a spread of 11% of r²SCAN's value.", "log₁₀ of the vacancies per host atom that would trap half of the guests": {"100 °C": {"r²SCAN": -67.3, "r²SCAN+rVV10": -68.8, "PBEsol": -67.3, "RPBE": -61.5}, "400 °C": {"r²SCAN": -37.1, "r²SCAN+rVV10": -37.8, "PBEsol": -37.0, "RPBE": -33.8}, "800 °C": {"r²SCAN": -23.0, "r²SCAN+rVV10": -23.5, "PBEsol": -23.0, "RPBE": -21.0}}, "in r²SCAN": {"form": "The guest is on a site of N, 0.0 Å from its centre.", "guest's nearest atoms' distances, Å": {"Hf": [2.25, 2.25, 2.25, 2.25, 2.25, 2.25]}, "guest's Bader charge, e": -2.14, "guest's Bader volume, Å³": 13.5, "quanta of the guest's vibrations, meV": [88, 88, 88], "relaxation volume, Å³": 4.5, "strain energy of the fixed cell, eV": 0.01, "atoms around the guest (x y z from it, Å)": "Hf -2.25 0.00 0.00; Hf 0.00 -2.25 0.00; Hf 0.00 0.00 2.25; Hf 0.00 0.00 -2.25; Hf 0.00 2.25 0.00; Hf 2.25 0.00 0.00; N 0.00 2.28 2.28; N 0.00 -2.28 -2.28; N 2.28 0.00 2.28; N 2.28 -2.28 0.00; N -2.28 0.00 -2.28; N -2.28 2.28 0.00; N 2.28 2.28 0.00; N 2.28 0.00 -2.28; N 0.00 2.28 -2.28; N -2.28 -2.28 0.00; N -2.28 0.00 2.28; N 0.00 -2.28 2.28"}}}, "run_times": ["a perfect crystal, relaxed in r²SCAN in VASP, 4 runs (2 to 12 atoms): 105 to 417 s each on 32 vCPUs (AMD EPYC, Intel Xeon).", "a perfect crystal, relaxed in PBEsol in VASP, 3 runs (2 to 12 atoms): 87 to 209 s each on 32 vCPUs (AMD EPYC, Intel Xeon).", "a perfect crystal, relaxed in RPBE in VASP, 3 runs (2 to 12 atoms): 69 to 324 s each on 32 vCPUs (AMD EPYC).", "a perfect crystal, relaxed in r²SCAN+rVV10 in VASP, 3 runs (2 to 12 atoms): 176 to 400 s each on 32 vCPUs (AMD EPYC, Intel Xeon).", "a reference gas, relaxed in r²SCAN in VASP, with its vibrations, 3 runs (2 to 8 atoms): 197 to 926 s each on 16 vCPUs (AMD EPYC).", "a reference gas, relaxed in PBEsol in VASP, with its vibrations, 3 runs (2 to 8 atoms): 131 to 347 s each on 16 vCPUs (AMD EPYC).", "a reference gas, relaxed in RPBE in VASP, with its vibrations, 3 runs (2 to 8 atoms): 90 to 338 s each on 16 vCPUs (AMD EPYC).", "a reference gas, relaxed in r²SCAN+rVV10 in VASP, with its vibrations, 3 runs (2 to 8 atoms): 550 to 2,376 s each on 16 vCPUs (AMD EPYC).", "single points in r²SCAN and r²SCAN+rVV10 in VASP, with Bader charges by critic2, and r²SCAN's levels on the fine mesh, 9 runs (127 to 129 atoms): 4,590 to 10,649 s each on 32 vCPUs (AMD EPYC, Intel Xeon).", "a PBEsol single point in VASP, on the coarse mesh, 9 runs (127 to 129 atoms): 1,061 to 2,064 s each on 16 vCPUs (AMD EPYC, Intel Xeon).", "a RPBE single point in VASP, on the coarse mesh, 9 runs (127 to 129 atoms): 1,190 to 2,267 s each on 16 vCPUs (AMD EPYC, Intel Xeon).", "a search for forms and paths with the learned potential PET-OMat-S 1.0, which only proposes structures (129 atoms): 2,129 s on 8 vCPUs (AMD EPYC).", "a search for forms and paths with the learned potential PET-MAD-S 1.6, which only proposes structures (129 atoms): 3,667 s on 8 vCPUs (AMD EPYC).", "the choice of the next runs, with any further paths from the learned potential PET-OMat-S 1.0, 15 runs: 3 to 240 s each on 4 vCPUs (AMD EPYC, Intel Xeon).", "a r²SCAN single point in VASP, to screen a proposed structure, 46 runs (128 to 129 atoms): 628 to 3,118 s each on 16 vCPUs (AMD EPYC, Intel Xeon).", "a r²SCAN relaxation in VASP, with the guest's force constants, 5 runs (128 to 129 atoms): 1,758 to 3,170 s each on 32 vCPUs (AMD EPYC, Intel Xeon).", "a r²SCAN search for a saddle in VASP, with the guest's force constants and a descent to its ends, 4 runs (129 atoms): 5,375 to 9,402 s each on 32 vCPUs (AMD EPYC, Intel Xeon).", "a r²SCAN search for a saddle in VASP, from an elastic band, with the guest's force constants and a descent to its ends, 2 runs (129 atoms): 28,449 to 53,194 s each on 32 vCPUs (AMD EPYC).", "PBEsol single points in VASP, with and without spin, 4 runs (128 to 129 atoms): 1,447 to 3,000 s each on 16 vCPUs (AMD EPYC, Intel Xeon).", "a search for single sites' forms with the learned potential PET-MAD-S 1.6, which only proposes structures, 2 runs (127 atoms): 495 to 572 s each on 4 vCPUs (AMD EPYC).", "a search for single sites' forms with the learned potential PET-OMat-S 1.0, which only proposes structures, 2 runs (127 atoms): 479 to 547 s each on 4 vCPUs (AMD EPYC).", "a r²SCAN relaxation in VASP, 2 runs (127 atoms): 927 to 1,387 s each on 32 vCPUs (AMD EPYC).", "a search for the guest's forms at a vacancy with the learned potential PET-OMat-S 1.0, which only proposes structures, 4 runs (128 atoms): 74 to 133 s each on 8 vCPUs (AMD EPYC, Intel Xeon).", "a search for the guest's forms at a vacancy with the learned potential PET-MAD-S 1.6, which only proposes structures, 2 runs (128 atoms): 138 to 143 s each on 8 vCPUs (AMD EPYC, Intel Xeon)."]}